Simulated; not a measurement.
{"formula": "Ni8FeS8", "space_group": "Fm-3m", "property": "Bader charges", "method": {"name": "r²SCAN, with Bader's analysis of the density", "program": "our DFT code", "known_error": "In our tests on over 100 crystals, our DFT code's and VASP's mean charges of an element differed by 0.01 e in the median, and by about 0.3 e at most, in perchlorates, where our DFT code's match a calculation with all the electrons."}, "notes": ["Sites are numbered by element in the order of the structure's list, and are given only where an element's atoms differ by 0.05 e or more.", "A Bader charge is not an oxidation state: in a salt it's usually smaller, and in an alloy it also counts how the atoms share the space.", "Our own script averages the atoms' charges, and gives any maximum of the density on a bond between two like atoms of a non-metal or metalloid to those atoms.", "Electrons between the atoms, as in an electride, count as an atom's unless the density has a maximum there.", "The remaining notes are on the crystal's structure and ground state.", "r²SCAN can give a metal moments that are too large, or that the real one lacks, and can choose the wrong order."], "values": {"mean_charges_e": {"Ni": 0.5, "Fe": 1.04, "S": -0.63}, "charges_of_unlike_sites_e": {"S1": -0.56, "S2": -0.66}, "mean_basin_volumes_Å3": {"Ni": 11.0, "Fe": 10.7, "S": 18.8}}, "structure": {"cell": {"a": 9.995}, "sites": [["Ni", "32f", 0.3734, 0.3734, 0.3734], ["Fe", "4a", 0, 0, 0], ["S", "8c", 0.25, 0.25, 0.25], ["S", "24e", 0.2423, 0, 0]], "relaxed_in": "r²SCAN", "starting_structure": "a guess, made by putting other elements into another crystal's structure, and relaxing or resizing it with learned potentials"}, "ground_state": {"method": "r²SCAN", "program": "our DFT code", "energy_above_hull_meV_per_atom": 20, "magnetic_order": "antiferromagnetic"}, "run_times": {"this_property": ["Our DFT code, r²SCAN single point with Bader charges (34 atoms, 245 k-points, spin-polarised): 2.4 min on 16 vCPUs (AMD EPYC)."]}}